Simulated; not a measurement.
{"step": "CHCHCCHCHCHCC* → CHCCHCHCHCC* + CH*", "face": "Rh(100)", "method": "r²SCAN+rVV10 single points in two plane-wave PAW programs, our DFT code and VASP 6.6.1 (at 600 eV, mostly on its GW or hard potentials, with real-space projectors and from a rough start in RPBE), on a saddle and the minima on its two sides, as rev-vdW-DF2 made them from a learned potential's path. They share the slab of 80 atoms, the k-mesh and the smearing. Both values are without spin, so that they can be compared. rev-vdW-DF2 found no moment at the saddle, though r²SCAN may have a lower, magnetic state. The minima needn't be the lowest states of the reactants and products, and a star marks what is adsorbed. This tests the programs, and says nothing of the functional's own error.", "bonded": {"before": "C to 4 Rh; C to 2 Rh (×3); C to 1 Rh (×4)", "top": "C to 4 Rh (×2); C to 2 Rh (×3); C to 1 Rh (×3)", "after": "C to 4 Rh (×2); C to 2 Rh (×3); C to 1 Rh (×3)"}, "top_above_the_minimum_before_it_eV": {"our DFT code": 0.891, "VASP": 0.892, "difference": "0.001 eV, 0.1% of their mean size"}, "top_above_the_minimum_after_it_eV": {"our DFT code": 1.187, "VASP": 1.188, "difference": "0.001 eV, 0.1% of their mean size"}, "run_times": ["r²SCAN+rVV10 single point on a slab in our DFT code, with a search for lower electronic states, 3 runs (93 atoms): 186 to 686 s each on 16 vCPUs (AMD EPYC, Intel Xeon)."]}